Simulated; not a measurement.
{"formula": "Ca4SiI4", "space_group": "C2/m", "property": "effective masses", "method": {"name": "r²SCAN+rVV10 without spin–orbit coupling or phonons, as the bare bands' conductivity masses, averaged over each edge's carriers at 300 K", "program": "The DFT code and BoltzTraP2 26.3.1", "known_error": "In our tests against HSE06 with spin–orbit coupling, r²SCAN's mean masses were 8% off for the electrons of 12 semiconductors and 13% off for the holes of nine, which were mostly too light."}, "notes": ["A carrier's mass is the harmonic mean over directions.", "The distance to the next band is the least at one k-point, among the states within 0.1 eV of the edge.", "Coordinates of k are in the reciprocal axes of the conventional cell."], "caution": "Some of these results are doubtful; see the notes after them.", "values": {"electron_mass_mₑ": 0.51, "electron_masses_by_direction_mₑ": {"along b": 0.43, "at 11° from a": 0.55, "at 11° from the normal to the ab plane": 0.57}, "electron_density_of_states_mass_mₑ": 1.1, "effective_density_of_conduction_states_at_300_K_per_cm3": 3e+19, "conduction_bottom_at": "zone-boundary point k = (1, 0, 0)", "distance_to_the_next_conduction_band_eV": 0.67, "hole_mass_mₑ": 0.91, "hole_masses_by_direction_mₑ": {"along b": 0.32, "at 9° from a": 10, "at 9° from the normal to the ab plane": 18}, "hole_density_of_states_mass_mₑ": 2.3, "effective_density_of_valence_states_at_300_K_per_cm3": 8.5e+19, "valence_top_at": "Γ", "distance_to_the_next_valence_band_eV": 0.7}, "structure": {"cell": {"a": 14.935, "b": 4.445, "c": 10.884, "beta": 120.13}, "sites": [["Ca", "4i", 0.1799, 0, 0.2742], ["Ca", "4i", 0.4183, 0, 0.0866], ["Si", "2a", 0, 0, 0], ["I", "4i", 0.1916, 0, 0.7949], ["I", "4i", 0.3919, 0, 0.5833]], "relaxed_in": "r²SCAN+rVV10", "starting_structure": "a guess, made by putting other elements into another crystal's structure, and relaxing or resizing it with learned potentials"}, "ground_state": {"method": "r²SCAN+rVV10", "program": "dft", "energy_above_hull_meV_per_atom": 0, "magnetic_order": "none"}, "notes_on_the_results": {"notes": ["HSE06 puts the conduction bottom at zone-boundary point k = (0.5, 0.5, 0), so the electrons' masses may differ from these.", "The remaining notes are on the crystal's structure and ground state.", "At its size, the gap in r²SCAN+rVV10 is typically 20 to 40% too narrow, by our tests, and can be under half the real one."]}, "run_times": {"this_property": ["r²SCAN+rVV10 single point with band energies, 6 runs (9 atoms, 81 k-points): from 7 s (bands at 55 k-points) to 32 s (bands at 320 k-points) on 16 vCPUs, summing to 1.7 min.", "BoltzTraP2, band interpolation and Boltzmann transport (9 atoms, 2 bands, 626 irreducible k-points): 20 s on 4 vCPUs (AMD EPYC).", "Together these used 28 vCPU-minutes."]}}